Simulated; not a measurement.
{"formula": "Sc6VTe2", "space_group": "P-62m", "property": "magnetic ground state among collinear orders", "method": {"name": "r²SCAN", "program": "dft", "known_error": "On metals of V to Ni other than oxides and halides in our tests, it told rightly whether a magnet has a net moment or is an antiferromagnet in 82 of 96, made strong magnets' net moments 14% too large on average, and gave moments to 13 of 22 that have no magnetic order. Its competing phases and elements may have used any of our builds. Put on one zero, their energies agreed within 0.13 meV per atom in nine of ten, but about one magnetic run in fifty ended in another state."}, "notes": ["The moments are spins alone, and a site's is that within a sphere whose radius is about 0.4 of its atom's shortest bond.", "A label such as Sc1 counts that element's sites, in the structure's order.", "The values with spin–orbit coupling rest on a further run, with no atom moved and the spins started along c. All the others leave it out.", "Plain r²SCAN's moments in the antiferromagnetic metals that we tested were about right where the measured ones are large, but 1 to 2 μB too high where those are about 2 μB or less. Plain r²SCAN also gives moments, small or large, to many metals that have no magnetic order."], "caution": "Some of these results are doubtful; see the notes after them.", "structure": {"cell": {"a": 7.693, "c": 4.025}, "sites": [["Sc", "3f", 0.3928, 0, 0], ["Sc", "3g", 0.7638, 0, 0.5], ["V", "1a", 0, 0, 0], ["Te", "2d", "1/3", "2/3", 0.5]], "relaxed_in": "r²SCAN", "starting_structure": "a guess, made by putting other elements into another crystal's structure, and relaxing or resizing it with learned potentials"}, "values": {"magnetic_order": "antiferromagnetic", "kind_of_order_is_decided_in_this_method": true, "net_moment_μB_per_formula_unit": 0.0, "site_moments_μB": {"Sc1": [0.28, -0.28], "V": [1.85, -1.85]}, "with_spin_orbit": {"sizes_of_spin_moments_μB": {"Sc": {"from": 0.0, "to": 0.28}, "V": 1.85}}, "without_it_on_the_same_k_points": {"sizes_of_spin_moments_μB": {"Sc": {"from": 0.0, "to": 0.28}, "V": 1.85}}, "list_of_orders": [{"order": "the ground state's order (spins opposed in all of the V–V pairs at 4.06 Å and none at 7.65 Å)", "energy_meV_per_magnetic_atom": -74}, {"order": "spins opposed in all of the V–V pairs at 4.06 Å and 2/3 at 7.65 Å", "energy_meV_per_magnetic_atom": -59}, {"order": "parallel spins on V", "energy_meV_per_magnetic_atom": 0}, {"order": "spins opposed in none of the V–V pairs at 4.06 Å and 2/3 at 7.65 Å", "energy_meV_per_magnetic_atom": 9.7}]}, "ground_state": {"method": "r²SCAN", "program": "dft", "energy_above_hull_meV_per_atom": 1}, "notes_on_the_results": {"notes": ["By their coarse meshes of k-points, the list's energies can be several meV off.", "Spins are opposed in all of the V–V pairs at 4.03 Å. The spins form alternating (001) layers, 4.0 Å apart.", "This is the lowest state found from five collinear starts. The list's distances and energies, per V, are from rougher runs with fewer k-points, on the structure relaxed from parallel spins. With the two compared states relaxed and with the full k-points, this state lies 80 meV per V below the state whose large V spins are parallel. The list leaves out the state without moments, which lies at +84."]}}